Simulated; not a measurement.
{"material": "F-43m SiGe(110) on R-3c LaAlO₃(10-14)", "family": "junctions of semiconductors and insulators", "design": {"substrate": "LaAlO3", "film": "SiGe", "fit": 1}, "method": "One abrupt interface between two stoichiometric slabs in vacuum, at 0 K, with the film strained to the substrate. Indices are on the axes of each space group's standard setting. Each crystal was relaxed beforehand in r²SCAN+rVV10 in VASP. The learned potential PET-MAD ranked its faces and endings, and with D3 chose the arrangement, and but for magnetic metals and some other magnets set the film's thinning and inner displacements and each slab's far face, which DFT holds as they are. r²SCAN+rVV10 in our DFT code (PAW, 480 eV, dipole correction) relaxed up to 6 Å on each side of the interface, and the same atoms of each slab alone, for up to three pairs of endings. The values are those of the pair with the highest work of separation less the cost of its two cuts, which is the potential's less what the bare slabs gain in DFT. Band edges are those of the unstrained bulk crystals in HSE06, plus any spin–orbit shift from r²SCAN in VASP, lined up by the atoms' potentials in each slab's middle, and followed to the interface along any field there.", "check_against_measurements": {"summary": "The valence offsets were compared with published measurements on 103 pairs, whatever face was measured, and the conduction offsets on 40, many of them derived from measured gaps. They were 0.91 and 0.93 eV off (root mean square). Half of the valence offsets were within 0.38 eV, but 19 missed by over 1 eV, and the worst by 3.9 eV. Sorted afterwards, those with a face that is said to be made neutral by a partly filled plane, or with a warning of a field, did no better than predicting no change, and those with a gap of over 6 eV were about 1.2 eV off. The work and the dipole are unchecked. About a fifth of the library was added after this comparison: most of its magnets, ordered alloys and semimetals, every crystal of over 24 atoms, and those with Pr, Nd or a noble gas.", "properties": {"valence offset": {"bar": "missed, with a mean error in a change of 0.92 eV, against a bar of 0.35 and 1.76 for predicting no change", "least_change_taken_as_resolved": "0.95 eV"}, "conduction offset": {"bar": "missed, with a mean error in a change of 0.70 eV, against a bar of 0.35 and 1.42 for predicting no change", "least_change_taken_as_resolved": "0.95 eV"}}}, "known_limit": "Our DFT code often warns that a k-mesh, which is shifted off Γ, lacks the crystal's symmetry. For 107 bulk crystals with that warning, the HSE06 gaps were within 0.1 eV of VASP's. Its effect on the slabs is untested.", "warnings": ["Nothing tests how far the two crystals would react in time, or whether this interface could be grown. Other faces, endings or oxygen contents can give very different values."], "caution": "Some of these results are doubtful; see the notes after them.", "substrate": {"formula": "LaAlO3", "space_group": "R-3c", "lattice_lengths_A": [5.35, 5.35, 13.066], "face": "(10-14)", "cells_in_the_ending": 1, "outer_planes_before_relaxing": "O₂, La₂Al₂O₂ at 1.4 Å, O₄ at 2.7 Å (the cut goes through a plane of O₄, and leaves it partly filled, with O₂)", "on_the_relaxed_bare_face": "each element's outermost atom lies at a depth of 0.0 Å for O, 0.9 Å for La and 1.1 Å for Al", "hse06_gap_eV": 5.24, "r2scan_rvv10_gap_without_spin_orbit_coupling_eV": 4.34, "spin_orbit_coupling_included": true, "bare_ionisation_energy_eV": 7.46, "bare_electron_affinity_eV": 2.21}, "film": {"formula": "SiGe", "space_group": "F-43m", "lattice_lengths_A": [5.53, 5.53, 5.53], "face": "(110)", "cells_in_the_ending": 1, "outer_planes_before_relaxing": "SiGe, SiGe at 2.0 Å", "on_the_relaxed_bare_face": "each element's outermost atom lies at a depth of 0.0 Å for Ge and 0.8 Å for Si", "note": "The lattice lengths are the unstrained crystal's, and the bare levels the strained film's.", "hse06_gap_eV": 1.01, "r2scan_rvv10_gap_without_spin_orbit_coupling_eV": 0.72, "spin_orbit_coupling_included": true, "bare_ionisation_energy_eV": 5.14, "bare_electron_affinity_eV": 4.13}, "fit": "2 cells of SiGe(110) on 1 of LaAlO₃(10-14), with [001] along [1-210], in 40.4 Å² and 122 atoms; the film is strained by −3.3% and −3.4% in the plane and +2.3% along its normal", "values": {"valence_offset_eV": 4.91, "conduction_offset_eV": 0.67, "work_of_separation_J_per_m2": 1.94, "shortest_distance_across_A": 1.75, "interface_dipole_eV": 2.59, "alignment": "staggered (type II), with the lower conduction edge in LaAlO₃ and the higher valence edge in SiGe"}, "standard_errors": {}, "definitions": {"valence_offset_eV": "The film's valence edge less the substrate's.", "conduction_offset_eV": "The film's conduction edge less the substrate's.", "work_of_separation_J_per_m2": "The energy to part the interface into two relaxed slabs, with the film still strained.", "shortest_distance_across_A": "The shortest distance between an atom of the substrate and one of the film.", "interface_dipole_eV": "How far joining raises the film's levels against the substrate's, from where a common vacuum level puts them."}, "search": ["the learned potential PET-MAD, with D3's dispersion, relaxed 32 placings of 3 pairs of endings, and has a work of separation of 2.17 J/m² for this one", "LaAlO₃ ends, before relaxing and in one cell of its face, in O₂, La₂Al₂O₂ at 1.4 Å, O₄ at 2.7 Å (the cut goes through a plane of O₄, and leaves it partly filled, with O₂)", "SiGe ends, before relaxing and in one cell of its face, in SiGe, SiGe at 2.0 Å", "the far face of SiGe, away from the interface, is capped with hydrogen, which the count of atoms includes"], "other_endings": ["in the same DFT with LaAlO₃ ending in O₂, La₂Al₂O₂ at 1.3 Å, O₄ at 2.6 Å (the cut goes through a plane of O₄, and leaves it partly filled, with O₂), which ranks 0.31 J/m² behind: valence offset +4.21 eV, conduction offset −0.02 eV, dipole +1.81 eV and work of separation 1.47 J/m², with a bare ionisation energy of 7.55 eV for LaAlO₃ and Si–O nearest across (its joined cell's furthest atom, of O, moved 0.31 Å; less sure, for states deep in a bare slab's gap)", "in the same DFT with LaAlO₃ ending in another arrangement of the same planes, which ranks 0.37 J/m² behind: valence offset +4.25 eV, conduction offset +0.02 eV, dipole +1.74 eV and work of separation 1.51 J/m², with a bare ionisation energy of 7.66 eV for LaAlO₃ and Si–O nearest across (its joined cell's furthest atom, of O, moved 0.46 Å; less sure, for states deep in a bare slab's gap)"], "bonding": "shortest distance across 1.75 Å (Si–O, the film's atom first); contacts within 1.17 times their covalent radii and 0.7 Å of both atoms' shortest: Si–O 4.9 per nm² at 1.75–1.76 Å, Ge–La 4.9 per nm² at 3.11 Å", "structure": {"cell_A": [[5.35, 0.0, 0.0], [0.0, 7.558, 0.0], [0.0, 0.0, 56.0]], "symbols": "O O La La Al Al O O O O O O La La Al Al O O O O O O La La Al Al O O O O O O La La Al Al O O O O O O La La Al Al O O O O O O La La Al Al O O O O O O La La Al Al O O O O Ge Si Ge Si Ge Si Ge Si Ge Si Ge Si Ge Si Ge Si Ge Si Ge Si Ge Si Ge Si H H Ge Si Ge Si Ge Si Ge Si Ge Si Ge Si Ge Si Ge Si Ge Si Ge Si Ge Si Ge Si H H", "substrate_atoms": 70, "positions_from_the_learned_potential_A": [[4.33, 3.74, 6.51], [4.32, 7.54, 6.56], [5.27, 5.64, 7.48], [5.29, 1.87, 7.51], [2.84, 3.74, 7.6], [2.82, 7.55, 7.63], [2.6, 5.64, 7.48], [2.48, 1.87, 7.42], [1.25, 7.49, 8.7], [3.93, 3.67, 9.03], [1.31, 3.79, 8.78], [3.87, 0.05, 9.1], [2.65, 1.88, 10.26], [2.65, 5.63, 10.22], [0.01, 7.54, 10.22], [5.34, 3.75, 10.22], [0.13, 1.86, 10.24], [5.26, 5.65, 10.2], [4.01, 3.67, 11.57], [1.43, 7.44, 11.46], [4.12, 0.06, 11.68], [1.33, 3.85, 11.56], [5.35, 5.65, 12.89], [5.35, 1.87, 12.89], [2.67, 3.76, 12.89], [2.67, 7.54, 12.89], [2.83, 5.65, 12.89], [2.52, 1.87, 12.89], [1.26, 7.43, 14.15], [4.09, 3.65, 14.15], [1.41, 3.87, 14.3], [3.94, 0.09, 14.3], [2.67, 1.88, 15.56], [2.67, 5.65, 15.56], [5.35, 7.54, 15.56], [5.35, 3.76, 15.56], [0.15, 1.88, 15.56], [5.2, 5.65, 15.56], [3.94, 3.66, 16.82], [1.41, 7.44, 16.82], [4.09, 0.1, 16.97], [1.26, 3.87, 16.97], [5.35, 5.66, 18.23], [5.35, 1.88, 18.23], [2.67, 3.77, 18.23], [2.67, 7.55, 18.23], [2.83, 5.66, 18.23], [2.52, 1.88, 18.23], [1.33, 7.48, 19.6], [4.08, 3.69, 19.51], [1.43, 3.84, 19.7], [3.98, 0.07, 19.61], [2.67, 1.88, 20.84], [2.68, 5.68, 20.86], [5.34, 7.55, 20.92], [5.34, 3.77, 20.92], [0.1, 1.88, 20.93], [5.28, 5.66, 20.92], [3.92, 3.72, 22.13], [1.2, 7.5, 22.41], [3.98, 0.04, 22.2], [1.14, 3.82, 22.49], [5.2, 5.67, 23.6], [5.24, 1.89, 23.58], [2.68, 3.77, 23.46], [2.69, 0.0, 23.47], [2.71, 5.66, 23.41], [2.58, 1.88, 23.41], [3.96, 3.75, 24.81], [3.96, 0.02, 24.84], [4.52, 3.78, 48.28], [0.55, 5.67, 48.29], [1.83, 1.88, 46.29], [3.23, 3.77, 46.3], [4.51, 3.77, 44.3], [0.54, 1.88, 44.3], [1.84, 1.88, 42.3], [3.22, 3.77, 42.3], [4.51, 3.77, 40.3], [0.54, 1.88, 40.3], [1.84, 1.88, 38.3], [3.22, 3.77, 38.3], [4.51, 3.77, 36.3], [0.54, 1.88, 36.3], [1.84, 1.88, 34.3], [3.22, 3.77, 34.3], [4.51, 3.77, 32.3], [0.54, 1.88, 32.3], [1.84, 1.88, 30.31], [3.23, 3.78, 30.29], [4.52, 3.77, 28.29], [0.57, 1.89, 28.3], [1.66, 1.89, 26.22], [3.12, 3.77, 26.33], [3.57, 3.78, 49.49], [1.49, 5.67, 49.45], [4.52, 7.56, 48.28], [0.55, 1.89, 48.29], [1.83, 5.66, 46.29], [3.23, 7.55, 46.3], [4.51, 7.55, 44.3], [0.54, 5.66, 44.3], [1.84, 5.66, 42.3], [3.22, 7.55, 42.3], [4.51, 7.55, 40.3], [0.54, 5.66, 40.3], [1.84, 5.66, 38.3], [3.22, 7.55, 38.3], [4.51, 7.55, 36.3], [0.54, 5.66, 36.3], [1.84, 5.66, 34.3], [3.22, 7.55, 34.3], [4.51, 7.55, 32.3], [0.54, 5.66, 32.3], [1.83, 5.66, 30.3], [3.23, 7.55, 30.29], [4.52, 7.55, 28.3], [0.57, 5.66, 28.28], [1.69, 5.67, 26.21], [3.12, 0.01, 26.34], [3.57, 0.0, 49.49], [1.49, 1.89, 49.45]], "relaxed_positions_A": [[4.33, 3.74, 6.51], [4.32, 7.54, 6.56], [5.27, 5.64, 7.48], [5.29, 1.87, 7.51], [2.84, 3.74, 7.6], [2.82, 7.55, 7.63], [2.6, 5.64, 7.48], [2.48, 1.87, 7.42], [1.25, 7.49, 8.7], [3.93, 3.67, 9.03], [1.31, 3.79, 8.78], [3.87, 0.05, 9.1], [2.65, 1.88, 10.26], [2.65, 5.63, 10.22], [0.01, 7.54, 10.22], [5.34, 3.75, 10.22], [0.13, 1.86, 10.24], [5.26, 5.65, 10.2], [4.01, 3.67, 11.57], [1.43, 7.44, 11.46], [4.12, 0.06, 11.68], [1.33, 3.85, 11.56], [5.35, 5.65, 12.89], [5.35, 1.87, 12.89], [2.67, 3.76, 12.89], [2.67, 7.54, 12.89], [2.83, 5.65, 12.89], [2.52, 1.87, 12.89], [1.26, 7.43, 14.15], [4.09, 3.65, 14.15], [1.41, 3.87, 14.3], [3.94, 0.09, 14.3], [2.67, 1.88, 15.56], [2.67, 5.65, 15.56], [5.35, 7.54, 15.56], [5.35, 3.76, 15.56], [0.15, 1.88, 15.56], [5.2, 5.65, 15.56], [3.94, 3.66, 16.82], [1.41, 7.44, 16.82], [4.09, 0.1, 16.97], [1.26, 3.87, 16.97], [5.35, 5.66, 18.23], [5.35, 1.88, 18.23], [2.67, 3.77, 18.23], [2.67, 7.55, 18.23], [2.83, 5.66, 18.23], [2.52, 1.88, 18.23], [1.33, 7.47, 19.58], [4.11, 3.68, 19.47], [1.44, 3.86, 19.69], [3.99, 0.09, 19.58], [2.67, 1.88, 20.87], [2.67, 5.68, 20.9], [5.33, 7.55, 20.92], [5.34, 3.78, 20.92], [0.13, 1.89, 20.9], [5.26, 5.66, 20.88], [3.89, 3.71, 22.08], [1.21, 7.48, 22.41], [3.97, 0.06, 22.17], [1.12, 3.85, 22.5], [5.22, 5.68, 23.67], [5.25, 1.89, 23.64], [2.7, 3.77, 23.45], [2.71, 0.01, 23.46], [2.74, 5.67, 23.38], [2.56, 1.89, 23.38], [3.98, 3.74, 24.79], [3.97, 0.04, 24.82], [4.51, 3.78, 48.25], [0.53, 5.67, 48.26], [1.82, 1.89, 46.27], [3.21, 3.78, 46.27], [4.5, 3.78, 44.27], [0.53, 1.89, 44.27], [1.82, 1.89, 42.27], [3.21, 3.78, 42.27], [4.5, 3.78, 40.27], [0.53, 1.89, 40.27], [1.82, 1.89, 38.27], [3.21, 3.78, 38.27], [4.5, 3.78, 36.27], [0.53, 1.89, 36.27], [1.82, 1.89, 34.27], [3.21, 3.78, 34.27], [4.5, 3.78, 32.27], [0.53, 1.89, 32.27], [1.82, 1.89, 30.29], [3.2, 3.78, 30.27], [4.5, 3.78, 28.27], [0.54, 1.89, 28.3], [1.65, 1.88, 26.21], [3.11, 3.76, 26.32], [3.56, 3.79, 49.46], [1.47, 5.67, 49.42], [4.51, 7.56, 48.25], [0.53, 1.89, 48.26], [1.82, 5.67, 46.27], [3.21, 7.56, 46.27], [4.5, 7.56, 44.27], [0.53, 5.67, 44.27], [1.82, 5.67, 42.27], [3.21, 7.56, 42.27], [4.5, 7.56, 40.27], [0.53, 5.67, 40.27], [1.82, 5.67, 38.27], [3.21, 7.56, 38.27], [4.5, 7.56, 36.27], [0.53, 5.67, 36.27], [1.82, 5.67, 34.27], [3.21, 7.56, 34.27], [4.5, 7.56, 32.27], [0.53, 5.67, 32.27], [1.82, 5.67, 30.28], [3.2, 7.55, 30.27], [4.5, 7.56, 28.28], [0.54, 5.67, 28.28], [1.68, 5.67, 26.19], [3.11, 0.02, 26.34], [3.56, 0.01, 49.46], [1.47, 1.89, 49.42]], "largest_force_eV_per_A": 0.02}, "notes_on_the_results": {"warnings": ["LaAlO₃'s bare levels, and so the dipole, are those of its partly filled plane, and may be far from a real surface's. So may the line-up, where the crystals hardly bond.", "Alone, the slab of SiGe has states deep in its gap, as a face that isn't fully reconstructed does. Its bare levels, the dipole and the work may therefore be far from a real surface's, and so may the line-up where the crystals hardly bond."]}, "run_times": ["structure search with the learned potential PET-MAD and D3 (122 atoms): 408 s on 16 vCPUs (AMD EPYC).", "r²SCAN+rVV10 potentials and edges of a bulk crystal in our DFT code, 2 runs (2 to 10 atoms): 3 to 9 s each on 16 vCPUs (AMD EPYC, Intel Xeon).", "HSE06 band edges of a bulk crystal in our DFT code, 2 runs (2 to 10 atoms): 4 to 6 s each on 16 vCPUs (AMD EPYC).", "r²SCAN+rVV10 relaxation of a slab in our DFT code, 7 runs (52 to 122 atoms): 46 to 311 s each on 16 vCPUs (AMD EPYC).", "r²SCAN+rVV10 single point of a slab in our DFT code, 7 runs (52 to 122 atoms): 31 to 147 s each on 16 vCPUs (AMD EPYC, Intel Xeon)."]}